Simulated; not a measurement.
{"formula": "TiFe4Si3", "space_group": "P4/mmm", "property": "infrared spectrum", "method": {"name": "r²SCAN, from the harmonic vibrations at Γ and the Born charges", "program": "dft", "known_error": "In our tests of r²SCAN on 200 measured infrared and Raman lines of 41 crystals, half of the frequencies were within 1.6% and nine in ten within 7%, soft ones worst, but no intensity was compared with a measurement."}, "notes": ["Only a few kinds of bond are examined in naming a mode's motion, so it may also stretch others.", "The lines are at their harmonic, transverse frequencies. Stability away from Γ wasn't calculated. Intensities are areas, averaged over directions and for a mole of the formula as it's written. A relative one has the largest as 100, and is null where symmetry forbids the line. Brackets give the direction of the field that is absorbed. Only the main shares of the kinetic energy are given.", "The remaining notes are on the crystal's structure and ground state.", "In an intermetallic compound, boride, carbide or silicide of a transition metal, the gap in r²SCAN can be too wide as well as too narrow."], "caution": "Some of these results are doubtful; see the notes after them.", "values": {"infrared_active_lines": 9, "strongest_line_cm-1": null}, "structure": {"cell": {"a": 3.924, "c": 5.552}, "sites": [["Ti", "1a", 0, 0, 0], ["Fe", "4i", 0, 0.5, 0.2594], ["Si", "1b", 0, 0, 0.5], ["Si", "1c", 0.5, 0.5, 0], ["Si", "1d", 0.5, 0.5, 0.5]], "relaxed_in": "r²SCAN", "starting_structure": "a guess, made by putting other elements into another crystal's structure, and relaxing or resizing it with learned potentials"}, "ground_state": {"method": "r²SCAN", "program": "dft", "energy_above_hull_meV_per_atom": 0, "magnetic_order": "none"}, "notes_on_the_results": {"notes": ["In r²SCAN the least direct gap is only 0.19 eV, under our limit of 0.3 eV, below which the response to a field may not be converged. So the spectrum's numbers are only as calculated, and none but the number of lines counts as a value.", "By symmetry, the optical modes are A1g + B1g + 2Eg, seen in Raman spectra alone; 4A2u + 5Eu, seen in infrared spectra alone; and B2u, seen in neither.", "The Born charges, as means over directions and each element's atoms, are 5.56 for Ti, −4.74 for Fe and 4.46 for Si.", "The highest longitudinal wave lies at 507 cm⁻¹."]}, "run_times": {"this_property": ["r²SCAN DFPT Γ-point phonons, permittivity and Born charges with their ground state (8 atoms, 490 k-points, 5,625-point k-mesh for the density and further k-points of its own for the field's response): 42 s on 16 vCPUs (AMD EPYC)."]}}